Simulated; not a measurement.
{"property": "how strain changes a point defect's energies", "host": "β-Si3N4", "formula": "Si3N4", "defect": "B on a site of Si", "symbol": "B_Si", "method": "Plane-wave PAW DFT, in a supercell of 168 sites with one k-point away from Γ, Gaussian smearing of 0.01 eV and no symmetry, at 0 K and without vibrations, dispersion or spin–orbit coupling. Each charge starts from its own lowest site, structure and spin, which a search of many sites, rebonded shapes and random moves had found in r²SCAN and HSE06, without strain and with an older build. HSE06 relaxed the atoms to 0.005 eV/Å without strain, and to 0.01 at each strain of the series. DD-r²SCAN and r²SCAN each moved the atoms again, without strain. Each method has its own lattice and elastic constants, and its cutoff's middle is 510 eV in HSE06, 570 eV in DD-r²SCAN and 570 eV in r²SCAN. DD-r²SCAN is a dielectric-dependent global hybrid on r²SCAN, whose 24.8% of exact exchange is the inverse of r²SCAN's optical permittivity. Each relaxed cell was searched for lower electronic states, with an open shell's net spin held. A strained one starts from the unstrained structure and magnetic order, so another form may come lower under strain. Dipoles come from the stress less the perfect supercell's, averaged over the defect's own symmetry. Charged formation energies have Kumagai and Oba's correction, with r²SCAN's static permittivity and its slope in the strain. Their dipoles take the band edge's own slope, in place of the program's estimated offset.", "known_error": "Against measurements, and as a share of their mean size, HSE06 missed the volumes of 12 dopants in Si, Ge, GaAs and diamond by 20% on average, the pressure shifts of 16 levels in Si, Ge, GaAs and InP by 19%, and the traceless dipoles of 6 defects in Si and diamond by 26%, with every clear sign right. Most of those levels' shifts are largely the band's own. No other host was checked, and so no oxide or nitride.", "definitions": "Strain and stress are positive in tension. The conventional cell's a lies along x and its b in the plane of x and y, and tensors are listed as xx, yy, zz, yz, xz and xy. The elastic dipole is minus the formation energy's slope in the strain, with the atoms' chemical potentials fixed. The relaxation volume is that energy's slope in the pressure, where 1 Å³ is 6.24 meV/GPa. It's the crystal's change of volume at a fixed number of sites. An atom's listed neighbours are only its nearest, and may leave out bonds that are over about a tenth longer. A charged defect's values depend on where its electrons go, and have the Fermi level tied to the valence band's top unless they name the conduction band. Where a strain splits either edge, dipoles and slopes take its mean, while the series takes the highest valence state and the lowest conduction one. Under biaxial strain the crystal is a film on the named plane with a free face, and under uniaxial stress a bar along the named direction with free sides, both by linear elasticity. Slopes are for the printed orientation under each equivalent plane or direction. The series takes at each sign the one that lowers the energy most, as if the defect could turn. Each charge is oriented and turned by itself, so the difference of two charges' printed slopes needn't be a level's. The values hold only for the printed form and its copies under the host's symmetry. Any form on an unlike site or along an unlike bond wasn't strained, though it can lie close in energy and have slopes of the other sign.", "notes": ["All the methods share a supercell and k-point that needn't have the host's symmetry. Where an unpaired electron has nearly equal orbitals to choose from, that can pick one or turn the dipole.", "At a biaxial strain of +2% in HSE06, the charge 0 may have changed its form, as an atom moved 0.47 Å and its energy is 65 meV lower than the stresses account for."], "host_crystal": {"space_group": "P6_3/m", "a_b_c_Å": {"HSE06": [7.598, 7.598, 2.903], "DD-r²SCAN": [7.566, 7.566, 2.892], "r²SCAN": [7.605, 7.605, 2.906]}, "volume_per_atom_Å3": {"HSE06": 10.36, "DD-r²SCAN": 10.24, "r²SCAN": 10.4}, "bulk_modulus_GPa": {"HSE06": 257, "DD-r²SCAN": 269, "r²SCAN": 254}, "elastic_constants_in_HSE06_GPa": {"C11": 439, "C12": 199, "C13": 116, "C33": 571, "C44": 109, "C66": 120}, "band_gap_eV": {"HSE06": 5.78, "DD-r²SCAN": 7.01, "r²SCAN": 4.99}, "gap_under_pressure_meV_per_GPa": {"HSE06": 13.8, "DD-r²SCAN": 14.1, "r²SCAN": 14.4}, "dipole_to_add_per_unit_charge_for_the_conduction_band_in_HSE06_eV": [-4.3, -4.3, 21.1, 0.0, 0.0, 0.0]}, "states": [{"charge": 0, "net_spin_μB": 1, "structure_in_HSE06": {"point_group_within_0.04_Å": "m", "in_words": "One B has 3 N at 1.57 to 1.58 Å and 1 N at 1.73 Å, and lies on a site of Si, which in the perfect crystal has 4 neighbours at a mean 1.73 Å. The largest moments, in μB, are 0.64 on N.", "nearest_atoms_Å": ["B 0.00 0.00 0.00", "N -0.27 1.55 0.00", "N 0.69 -0.48 1.33", "N 0.69 -0.48 -1.33", "N -1.58 -0.72 0.00"]}, "Bader_charges_and_volumes_in_HSE06": "B +2.26 e and 1.8 Å³; the perfect host's N -2.39 e and 15.7 Å³; the perfect host's Si +3.19 e and 3.2 Å³", "elastic_dipole_eV": {"HSE06": [-8.2, -7.9, -15.7, 0.0, 0.0, 0.7], "DD-r²SCAN": [-7.7, -7.8, -15.6, 0.0, 0.0, 0.8], "r²SCAN": [-8.4, -7.9, -15.4, 0.0, 0.0, 0.6]}, "relaxation_volume_Å3": {"HSE06": -6.5, "DD-r²SCAN": -6.1, "r²SCAN": -6.6}, "slopes_of_the_formation_energy": {"meV_per_%_of_biaxial_strain": {"(0 0 1)": {"HSE06": 97, "DD-r²SCAN": 93, "r²SCAN": 102}}, "meV_per_%_of_strain_under_uniaxial_stress": {"[1 0 0]": {"HSE06": 30, "DD-r²SCAN": 26, "r²SCAN": 33}, "[1 1 0]": {"HSE06": 18, "DD-r²SCAN": 17, "r²SCAN": 20}, "[0 1 0]": {"HSE06": 35, "DD-r²SCAN": 37, "r²SCAN": 36}}}}, {"charge": -1, "net_spin_μB": 0, "structure_in_HSE06": {"point_group_within_0.1_Å": "m", "in_words": "One B has 4 N at 1.60 to 1.62 Å, and lies on a site of Si, which in the perfect crystal has 4 neighbours at a mean 1.73 Å.", "nearest_atoms_Å": ["B 0.00 0.00 0.00", "N -1.46 -0.65 0.00", "N 0.79 -0.43 1.34", "N 0.79 -0.43 -1.34", "N -0.18 1.60 0.00"]}, "Bader_charges_and_volumes_in_HSE06": "B +2.26 e and 1.8 Å³", "elastic_dipole_eV": {"HSE06": [-12.0, -11.1, -11.0, 0.0, 0.0, 0.0], "DD-r²SCAN": [-12.1, -11.2, -11.0, 0.0, 0.0, 0.0], "r²SCAN": [-11.5, -10.7, -10.6, 0.0, 0.0, 0.0]}, "relaxation_volume_Å3": {"HSE06": -7.1, "DD-r²SCAN": -6.8, "r²SCAN": -6.9}, "relaxation_volume_with_the_Fermi_level_at_the_conduction_band_Å3": {"HSE06": -9.3, "DD-r²SCAN": -9.1, "r²SCAN": -9.2}, "slopes_of_the_formation_energy": {"meV_per_%_of_biaxial_strain": {"(0 0 1)": {"HSE06": 187, "DD-r²SCAN": 188, "r²SCAN": 179}}, "meV_per_%_of_strain_under_uniaxial_stress": {"[1 0 0]": {"HSE06": 60, "DD-r²SCAN": 60, "r²SCAN": 58}, "[1 1 0], [0 1 0]": {"HSE06": 51, "DD-r²SCAN": 51, "r²SCAN": 49}}}}], "levels": [{"transition": "(0/-1)", "above_the_valence_band_eV": {"HSE06": 0.8, "DD-r²SCAN": 1.38, "r²SCAN": 0.34}, "growth_of_its_distance_from_the_valence_band_meV_per_GPa": {"HSE06": -4, "DD-r²SCAN": -5, "r²SCAN": -2}, "growth_of_its_distance_from_the_conduction_band_meV_per_GPa": {"HSE06": 18, "DD-r²SCAN": 19, "r²SCAN": 16}}], "agreement_of_the_methods": "Each of the defect's volumes and slopes has 3 methods. Of the 12 that aren't close to zero, they agree on every sign, and their range is a median 6% of the largest size. They agree on the order of the charges' volumes.", "series_in_HSE06": {"hydrostatic_pressure": {"volume_change_%": [-1.5, 0.0, 1.5], "pressure_GPa": [3.96, 0.0, -3.74], "band_gap_eV": [5.837, 5.784, 5.731], "charge_0": {"change_in_formation_energy_meV": [-161, 0, 151], "mean_distance_from_B_to_its_4_nearest_N_Å": [1.602, 1.613, 1.625]}, "charge_-1": {"change_in_formation_energy_meV": [-175, 0, 167], "mean_distance_from_B_to_its_4_nearest_N_Å": [1.602, 1.612, 1.622]}, "(0/-1)_above_the_valence_band_eV": [0.784, 0.798, 0.814]}, "biaxial_strain_on_(0 0 1)": {"strain_%": [-2.0, -1.0, 0.0, 1.0, 2.0], "stress_GPa": [-12.24, -6.02, 0.0, 5.8, 11.34], "volume_change_per_unit_strain": 1.59, "band_gap_eV": [5.433, 5.61, 5.784, 5.918, 5.763], "rise_of_the_valence_top_beyond_its_mean_slope_meV": [2, 1, 0, 1, 4], "charge_0": {"change_in_formation_energy_meV": [-242, -109, 0, 83, -1], "mean_distance_from_B_to_its_4_nearest_N_Å": [1.587, 1.6, 1.613, 1.631, 1.753]}, "charge_-1": {"change_in_formation_energy_meV": [-399, -193, 0, 179, 341], "mean_distance_from_B_to_its_4_nearest_N_Å": [1.591, 1.601, 1.612, 1.623, 1.634]}, "(0/-1)_above_the_valence_band_eV": [0.641, 0.715, 0.798, 0.895, 1.141]}, "uniaxial_stress_along_[1 0 0]_unless_another_is_named": {"strain_%": [-1.0, 0.0, 1.0], "stress_GPa": [-3.38, 0.0, 3.43], "volume_change_per_unit_strain": 0.46, "band_gap_eV": [5.732, 5.784, 5.831], "charge_0": {"direction": ["[0 1 0]", null, "[1 1 0]"], "change_in_formation_energy_meV": [-36, 0, 17], "mean_distance_from_B_to_its_4_nearest_N_Å": [1.61, 1.613, 1.617]}, "charge_-1": {"direction": ["[1 0 0]", null, "[1 1 0]"], "change_in_formation_energy_meV": [-62, 0, 48], "mean_distance_from_B_to_its_4_nearest_N_Å": [1.609, 1.612, 1.614]}, "(0/-1)_above_the_valence_band_eV": [0.773, 0.798, 0.83]}}, "run_times": ["HSE06 relaxation and search for lower states of the perfect supercell, in the DFT code (168 atoms): 25 s on one H200.", "HSE06 relaxation and search for lower states, in the DFT code, 3 runs (168 atoms): 27 to 32 s each on one H200.", "HSE06 relaxations and searches for lower states under strain of the perfect supercell, in the DFT code, 4 runs (168 atoms): 36 to 72 s each on one H200.", "HSE06 relaxations and searches for lower states under strain of the perfect supercell, in the DFT code (168 atoms): 38 s on one H100.", "HSE06 relaxations and searches for lower states under strain, in the DFT code, 2 runs (168 atoms): 149 to 157 s each on one H200.", "DD-r²SCAN relaxation and search for lower states of the perfect supercell, in the DFT code (168 atoms): 33 s on one H100.", "DD-r²SCAN relaxation and search for lower states, in the DFT code, 2 runs (168 atoms): 35 to 42 s each on one H200.", "r²SCAN relaxation and search for lower states of the perfect supercell, in the DFT code (168 atoms): 95 s on 8 vCPUs (AMD EPYC).", "r²SCAN relaxation and search for lower states, in the DFT code, 2 runs (168 atoms): 81 to 188 s each on 8 vCPUs (AMD EPYC)."]}